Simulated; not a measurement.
{"formula": "Y3Ga5ZrO14", "space_group": "P321", "property": "Bader charges", "method": {"name": "r²SCAN, with Bader's analysis of the density", "program": "our DFT code", "known_error": "In our tests on over 100 crystals, our DFT code's and VASP's mean charges of an element differed by 0.01 e in the median, and by about 0.3 e at most, in perchlorates, where our DFT code's match a calculation with all the electrons."}, "notes": ["Sites are numbered by element in the order of the structure's list, and are given only where an element's atoms differ by 0.05 e or more.", "A Bader charge is not an oxidation state: in a salt it's usually smaller, and in an alloy it also counts how the atoms share the space.", "Our own script averages the atoms' charges, and gives any maximum of the density on a bond between two like atoms of a non-metal or metalloid to those atoms.", "The remaining notes are on the crystal's structure and ground state.", "The gap in r²SCAN is typically 20 to 30% too narrow, by our tests."], "structure": {"cell": {"a": 8.015, "c": 5.097}, "sites": [["Y", "3e", 0.4256, 0, 0], ["Ga", "2d", "1/3", "2/3", 0.4641], ["Ga", "3f", 0.7533, 0, 0.5], ["Zr", "1a", 0, 0, 0], ["O", "2d", "1/3", "2/3", 0.8182], ["O", "6g", 0.072, 0.2333, 0.7507], ["O", "6g", 0.1338, 0.6718, 0.2873]], "relaxed_in": "r²SCAN", "starting_structure": "a guess, made by putting other elements into another crystal's structure, and relaxing or resizing it with learned potentials"}, "values": {"mean_charges_e": {"Y": 2.3, "Ga": 1.93, "Zr": 2.65, "O": -1.37}, "charges_of_unlike_sites_e": {"Ga1": 1.88, "Ga2": 1.96}, "mean_basin_volumes_Å3": {"Y": 13.0, "Ga": 8.2, "Zr": 9.9, "O": 13.8}}, "ground_state": {"method": "r²SCAN", "program": "our DFT code", "energy_above_hull_meV_per_atom": 80, "magnetic_order": "none"}, "run_times": {"this_property": ["Our DFT code, r²SCAN single point with Bader charges (23 atoms, 180 k-points): 39 s on 4 vCPUs (AMD EPYC)."]}}